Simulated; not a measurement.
{"material": "P4mm BaTiO₃(110) on P4₂/mnm MnF₂(100)", "family": "junctions of semiconductors and insulators", "design": {"substrate": "MnF2", "film": "BaTiO3", "fit": 1}, "method": "One abrupt interface between two stoichiometric slabs in vacuum, at 0 K, with the film strained to the substrate. Indices are on the axes of each space group's standard setting. Each crystal was relaxed beforehand in r²SCAN+rVV10 in VASP. The learned potential PET-MAD ranked its faces and endings, and with D3 chose the arrangement, and but for magnetic metals and some other magnets set the film's thinning and inner displacements and each slab's far face, which DFT holds as they are. r²SCAN+rVV10 in our DFT code (PAW, 480 eV, dipole correction) relaxed up to 6 Å on each side of the interface, and the same atoms of each slab alone, for up to three pairs of endings. The values are those of the pair with the highest work of separation less the cost of its two cuts, which is the potential's less what the bare slabs gain in DFT. Band edges are those of the unstrained bulk crystals in HSE06, plus any spin–orbit shift from r²SCAN in VASP, lined up by the atoms' potentials in each slab's middle, and followed to the interface along any field there.", "check_against_measurements": {"summary": "The valence offsets were compared with published measurements on 103 pairs, whatever face was measured, and the conduction offsets on 40, many of them derived from measured gaps. They were 0.91 and 0.93 eV off (root mean square). Half of the valence offsets were within 0.38 eV, but 19 missed by over 1 eV, and the worst by 3.9 eV. Sorted afterwards, those with a face that is said to be made neutral by a partly filled plane, or with a warning of a field, did no better than predicting no change, and those with a gap of over 6 eV were about 1.2 eV off. The work and the dipole are unchecked. About a fifth of the library was added after this comparison: most of its magnets, ordered alloys and semimetals, every crystal of over 24 atoms, and those with Pr, Nd or a noble gas.", "properties": {"valence offset": {"bar": "missed, with a mean error in a change of 0.92 eV, against a bar of 0.35 and 1.76 for predicting no change", "least_change_taken_as_resolved": "0.95 eV"}, "conduction offset": {"bar": "missed, with a mean error in a change of 0.70 eV, against a bar of 0.35 and 1.42 for predicting no change", "least_change_taken_as_resolved": "0.95 eV"}}}, "warnings": ["HSE06 can miss a magnet's gap by over 1 eV. It makes those of iron(III)'s and chromium(III)'s oxides too wide, and those of manganese(II)'s compounds too narrow.", "Nothing tests how far the two crystals would react in time, or whether this interface could be grown. Other faces, endings or oxygen contents can give very different values."], "caution": "Some of these results are doubtful; see the notes after them.", "substrate": {"formula": "MnF2", "space_group": "P4_2/mnm", "lattice_lengths_A": [4.835, 4.835, 3.29], "face": "(100)", "cells_in_the_ending": 1, "outer_planes_before_relaxing": "F, Mn at 0.9 Å, F at 1.9 Å, F at 2.4 Å", "on_the_relaxed_bare_face": "each element's outermost atom lies at a depth of 0.0 Å for F and 0.9 Å for Mn", "space_group_note": "The group is that without the spins. The cell was relaxed in a magnetic order of lower symmetry.", "hse06_gap_eV": 4.82, "r2scan_rvv10_gap_without_spin_orbit_coupling_eV": 2.88, "spin_orbit_coupling_included": false, "bare_ionisation_energy_eV": 7.56, "bare_electron_affinity_eV": 2.74}, "film": {"formula": "BaTiO3", "space_group": "P4mm", "lattice_lengths_A": [3.976, 3.976, 4.038], "face": "(110)", "cells_in_the_ending": 1, "outer_planes_before_relaxing": "O, BaTiO at 1.4 Å, O₂ at 2.8 Å (the cut goes through a plane of O₂, and leaves it partly filled, with O)", "on_the_relaxed_bare_face": "each element's outermost atom lies at a depth of 0.0 Å for O, 1.0 Å for Ba and 1.2 Å for Ti", "note": "The lattice lengths are the unstrained crystal's, and the bare levels the strained film's.", "hse06_gap_eV": 3.28, "r2scan_rvv10_gap_without_spin_orbit_coupling_eV": 2.21, "spin_orbit_coupling_included": true, "bare_ionisation_energy_eV": 6.85, "bare_electron_affinity_eV": 3.57}, "fit": "2 cells of BaTiO₃(110) on 3 of MnF₂(100), with [1-10] along [01-1], in 47.7 Å² and 142 atoms; the film is strained by +4.9% and +0.2% in the plane and −0.9% along its normal", "values": {"valence_offset_eV": -0.5, "conduction_offset_eV": -2.03, "work_of_separation_J_per_m2": 1.38, "shortest_distance_across_A": 1.98, "interface_dipole_eV": -1.21, "alignment": "staggered (type II), with the lower conduction edge in BaTiO₃ and the higher valence edge in MnF₂"}, "standard_errors": {}, "definitions": {"valence_offset_eV": "The film's valence edge less the substrate's.", "conduction_offset_eV": "The film's conduction edge less the substrate's.", "work_of_separation_J_per_m2": "The energy to part the interface into two relaxed slabs, with the film still strained.", "shortest_distance_across_A": "The shortest distance between an atom of the substrate and one of the film.", "interface_dipole_eV": "How far joining raises the film's levels against the substrate's, from where a common vacuum level puts them."}, "search": ["the learned potential PET-MAD, with D3's dispersion, relaxed 32 placings, and has a work of separation of 1.06 J/m² for this one", "MnF₂ ends, before relaxing and in one cell of its face, in F, Mn at 0.9 Å, F at 1.9 Å, F at 2.4 Å", "BaTiO₃ ends, before relaxing and in one cell of its face, in O, BaTiO at 1.4 Å, O₂ at 2.8 Å (the cut goes through a plane of O₂, and leaves it partly filled, with O)", "the potential has no spin, and was given Zn in place of Mn", "in the search, magnetic MnF₂ kept its bulk's structure throughout"], "other_endings": [], "bonding": "shortest distance across 1.98 Å (O–Mn, the film's atom first); contacts within 1.17 times their covalent radii and 0.7 Å of both atoms' shortest: O–Mn 4.2 per nm² at 1.98–2.02 Å, Ti–F 2.1 per nm² at 2.04 Å, Ba–F 4.2 per nm² at 2.56–2.62 Å", "magnetism": ["bulk MnF₂ is antiferromagnetic, with 4.6 µB on Mn, which came lowest from 7 collinear starts in VASP's r²SCAN before it was relaxed, by 15 meV for each magnetic atom; longer and non-collinear orders weren't tried, and the real crystal's may differ", "in our DFT code's spheres, which differ from VASP's, its magnetic atoms nearest the interface have 4.0 to 4.2 µB on Mn, against 4.1 µB on Mn at the bare face; inside the slab they have 4.2 µB on Mn", "MnF₂'s cells are counted as magnetic ones, and its slab's moments needn't cancel", "with spins started as in the bulk, the joined cell has 0.0 µB, and its parts 0.0"], "moments_of_the_structures_atoms_bohr_magnetons": [-0.07, -4.18, -0.02, 0.02, 4.2, 0.03, -0.03, -4.2, -0.03, 0.03, 4.2, 0.03, -0.03, -4.2, -0.03, 0.03, 4.2, 0.03, -0.03, -4.21, -0.02, 0.03, 4.09, 0.07, -0.07, -4.18, -0.02, 0.02, 4.2, 0.03, -0.03, -4.2, -0.03, 0.03, 4.2, 0.03, -0.03, -4.2, -0.03, 0.03, 4.2, 0.02, -0.03, -4.18, -0.03, 0.04, 4.01, 0.02, -0.07, -4.18, -0.02, 0.02, 4.2, 0.03, -0.03, -4.2, -0.03, 0.03, 4.2, 0.03, -0.03, -4.2, -0.03, 0.03, 4.2, 0.03, -0.03, -4.23, -0.03, 0.04, 4.19, 0.07, 0.0, -0.0, -0.0, 0.0, 0.0, 0.0, -0.0, 0.0, 0.0, 0.0, 0.0, 0.0, 0.0, 0.0, 0.0, 0.0, 0.0, 0.0, -0.0, 0.0, 0.0, 0.0, 0.0, 0.0, 0.0, 0.0, 0.0, 0.0, -0.0, 0.0, 0.0, 0.0, 0.03, 0.01, 0.02, 0.0, -0.0, -0.0, -0.0, 0.0, 0.0, -0.0, -0.0, 0.0, 0.0, 0.0, 0.0, 0.0, 0.0, 0.0, 0.0, 0.0, 0.0, 0.0, 0.0, 0.0, 0.0, 0.0, -0.0, -0.0, 0.0, 0.0, 0.0, 0.0, 0.0, 0.0, 0.0, 0.03, 0.0, 0.02], "structure": {"cell_A": [[3.29, 4.835, 0.0], [-6.579, 4.835, 0.0], [0.0, 0.0, 51.84]], "symbols": "F Mn F F Mn F F Mn F F Mn F F Mn F F Mn F F Mn F F Mn F F Mn F F Mn F F Mn F F Mn F F Mn F F Mn F F Mn F F Mn F F Mn F F Mn F F Mn F F Mn F F Mn F F Mn F F Mn F F Mn F O Ba Ti O O O Ba Ti O O O Ba Ti O O O Ba Ti O O O Ba Ti O O O Ba Ti O O O Ba Ti O O O Ba Ti O O O Ba Ti O O O Ba Ti O O O Ba Ti O O O Ba Ti O O O Ba Ti O O O Ba Ti O O", "substrate_atoms": 72, "positions_from_the_learned_potential_A": [[-3.29, 6.31, 6.51], [-1.64, 7.25, 7.46], [-3.29, 8.2, 8.41], [-1.64, 5.78, 8.93], [-3.29, 9.67, 9.88], [-4.93, 3.89, 10.82], [-3.29, 6.31, 11.35], [-1.64, 7.25, 12.29], [-3.29, 8.2, 13.24], [-1.64, 5.78, 13.76], [-3.29, 9.67, 14.71], [-4.93, 3.89, 15.66], [-3.29, 6.31, 16.18], [-1.64, 7.25, 17.13], [-3.29, 8.2, 18.08], [-1.64, 5.78, 18.6], [0.0, 0.0, 19.55], [-4.93, 3.89, 20.49], [-3.29, 6.31, 21.02], [-1.64, 7.25, 21.96], [-3.29, 8.2, 22.91], [-1.64, 5.78, 23.43], [-3.29, 4.84, 24.38], [-4.93, 3.89, 25.33], [-0.0, 1.47, 6.51], [1.64, 2.42, 7.46], [0.0, 3.37, 8.41], [-4.93, 5.78, 8.93], [-0.0, 4.84, 9.88], [1.64, 3.89, 10.82], [-0.0, 1.47, 11.35], [1.64, 2.42, 12.29], [0.0, 3.37, 13.24], [-4.93, 5.78, 13.76], [-0.0, 4.84, 14.71], [1.64, 3.89, 15.66], [-0.0, 1.47, 16.18], [1.64, 2.42, 17.13], [0.0, 3.37, 18.08], [-4.93, 5.78, 18.6], [-0.0, 4.84, 19.55], [1.64, 3.89, 20.49], [0.0, 1.47, 21.02], [1.64, 2.42, 21.96], [-0.0, 3.37, 22.91], [-4.93, 5.78, 23.43], [0.0, 0.0, 24.38], [1.64, 3.89, 25.33], [0.0, 6.31, 6.51], [-1.64, 2.42, 7.46], [-3.29, 3.37, 8.41], [1.64, 5.78, 8.93], [-3.29, 4.84, 9.88], [-1.64, 3.89, 10.82], [0.0, 6.31, 11.35], [-1.64, 2.42, 12.29], [-3.29, 3.37, 13.24], [1.64, 5.78, 13.76], [-3.29, 4.84, 14.71], [-1.64, 3.89, 15.66], [0.0, 6.31, 16.18], [-1.64, 2.42, 17.13], [-3.29, 3.37, 18.08], [1.64, 5.78, 18.6], [-3.29, 4.84, 19.55], [-1.64, 3.89, 20.49], [0.0, 6.31, 21.02], [-1.64, 2.42, 21.96], [-3.29, 3.37, 22.91], [1.64, 5.78, 23.43], [-0.0, 4.84, 24.38], [-1.64, 3.89, 25.33], [-3.39, 2.68, 45.33], [-4.18, 5.07, 44.26], [-0.75, 6.49, 44.11], [0.59, 5.02, 44.17], [-1.89, 4.93, 42.85], [-3.46, 2.61, 42.69], [-2.55, 7.49, 41.37], [-2.44, 3.87, 41.39], [-1.01, 2.72, 41.4], [-3.45, 2.66, 39.98], [-1.8, 5.08, 39.99], [-4.2, 5.03, 38.59], [-0.85, 6.19, 38.59], [0.6, 5.12, 38.59], [-1.81, 5.08, 37.2], [-3.45, 2.66, 37.2], [-2.56, 7.44, 35.81], [-2.5, 3.78, 35.81], [-1.04, 2.7, 35.81], [-3.45, 2.66, 34.41], [-1.8, 5.08, 34.42], [-4.2, 5.03, 33.02], [-0.85, 6.19, 33.02], [0.6, 5.12, 33.02], [-1.8, 5.06, 31.59], [-3.47, 2.63, 31.59], [-2.58, 7.51, 30.16], [-2.51, 3.83, 30.25], [-1.08, 2.72, 30.24], [-3.4, 2.77, 28.65], [-1.82, 5.08, 28.73], [-4.2, 5.2, 27.45], [-0.69, 6.16, 27.56], [0.75, 4.97, 27.73], [-0.52, 6.2, 25.86], [-0.1, 0.27, 45.33], [-0.89, 2.66, 44.26], [2.54, 4.07, 44.11], [-2.7, 7.44, 44.17], [1.4, 2.52, 42.85], [-0.17, 0.19, 42.69], [0.74, 5.07, 41.37], [0.85, 1.45, 41.39], [-4.3, 5.13, 41.4], [-0.16, 0.24, 39.98], [1.49, 2.66, 39.99], [-0.91, 2.61, 38.59], [2.44, 3.78, 38.59], [-2.69, 7.54, 38.59], [1.48, 2.66, 37.2], [-0.16, 0.24, 37.2], [0.73, 5.03, 35.81], [0.79, 1.36, 35.81], [-4.33, 5.12, 35.81], [-0.16, 0.24, 34.41], [1.49, 2.66, 34.42], [-0.91, 2.61, 33.02], [2.44, 3.78, 33.02], [-2.69, 7.54, 33.02], [1.47, 2.63, 31.65], [-0.2, 0.18, 31.69], [0.78, 4.99, 30.3], [0.82, 1.4, 30.22], [-4.28, 5.08, 30.25], [-0.13, 0.22, 28.92], [1.37, 2.5, 28.91], [-0.86, 2.73, 27.42], [2.54, 4.22, 27.32], [-2.95, 7.62, 27.41], [-0.01, 0.67, 26.28]], "relaxed_positions_A": [[-3.29, 6.31, 6.51], [-1.64, 7.25, 7.46], [-3.29, 8.2, 8.41], [-1.64, 5.78, 8.93], [-3.29, 9.67, 9.88], [-4.93, 3.89, 10.82], [-3.29, 6.31, 11.35], [-1.64, 7.25, 12.29], [-3.29, 8.2, 13.24], [-1.64, 5.78, 13.76], [-3.29, 9.67, 14.71], [-4.93, 3.89, 15.66], [-3.29, 6.31, 16.18], [-1.64, 7.25, 17.13], [-3.29, 8.2, 18.08], [-1.64, 5.78, 18.6], [0.0, 0.0, 19.55], [-4.93, 3.84, 20.47], [-3.2, 6.25, 21.06], [-1.52, 7.2, 21.96], [-3.17, 8.13, 22.96], [-1.29, 5.74, 23.46], [-3.02, 4.83, 24.34], [-4.63, 3.81, 25.28], [0.0, 1.47, 6.51], [1.64, 2.42, 7.46], [0.0, 3.37, 8.41], [-4.93, 5.78, 8.93], [0.0, 4.84, 9.88], [1.64, 3.89, 10.82], [0.0, 1.47, 11.35], [1.64, 2.42, 12.29], [0.0, 3.37, 13.24], [-4.93, 5.78, 13.76], [0.0, 4.84, 14.71], [1.64, 3.89, 15.66], [0.0, 1.47, 16.18], [1.64, 2.42, 17.13], [0.0, 3.37, 18.08], [-4.93, 5.78, 18.6], [0.0, 4.84, 19.55], [1.67, 3.82, 20.46], [0.03, 1.38, 21.13], [1.74, 2.37, 21.94], [0.19, 3.32, 22.92], [-4.79, 5.85, 23.58], [0.21, -0.08, 24.37], [0.99, 3.14, 25.97], [0.0, 6.31, 6.51], [-1.64, 2.42, 7.46], [-3.29, 3.37, 8.41], [1.64, 5.78, 8.93], [-3.29, 4.84, 9.88], [-1.64, 3.89, 10.82], [0.0, 6.31, 11.35], [-1.64, 2.42, 12.29], [-3.29, 3.37, 13.24], [1.64, 5.78, 13.76], [-3.29, 4.84, 14.71], [-1.64, 3.89, 15.66], [0.0, 6.31, 16.18], [-1.64, 2.42, 17.13], [-3.29, 3.37, 18.08], [1.64, 5.78, 18.6], [-3.29, 4.84, 19.55], [-1.6, 3.87, 20.53], [0.14, 6.29, 21.03], [-1.56, 2.4, 22.12], [-3.25, 3.49, 22.76], [1.68, 5.61, 23.55], [0.13, 4.62, 24.57], [-1.52, 3.38, 24.81], [-3.9, 2.83, 45.3], [-4.69, 5.22, 44.23], [-1.27, 6.64, 44.08], [0.08, 5.17, 44.13], [-2.4, 5.08, 42.81], [-3.97, 2.76, 42.65], [-3.07, 7.63, 41.33], [-2.96, 4.01, 41.35], [-1.52, 2.86, 41.36], [-3.96, 2.81, 39.95], [-2.32, 5.22, 39.95], [-4.71, 5.17, 38.56], [-1.37, 6.34, 38.56], [0.09, 5.27, 38.56], [-2.32, 5.22, 37.16], [-3.96, 2.81, 37.17], [-3.07, 7.59, 35.77], [-3.01, 3.92, 35.77], [-1.55, 2.85, 35.77], [-3.96, 2.81, 34.37], [-2.32, 5.22, 34.38], [-4.71, 5.17, 32.99], [-1.37, 6.34, 32.99], [0.09, 5.27, 32.99], [-2.28, 5.29, 31.6], [-3.93, 2.85, 31.55], [-3.07, 7.64, 30.24], [-3.05, 3.87, 30.18], [-1.54, 2.86, 30.2], [-3.87, 2.97, 28.7], [-2.24, 5.28, 28.84], [-4.71, 5.34, 27.4], [-1.51, 6.29, 27.49], [0.11, 5.42, 27.28], [-2.39, 5.59, 26.11], [-0.61, 0.41, 45.3], [-1.4, 2.8, 44.23], [2.02, 4.22, 44.08], [-3.21, 7.59, 44.13], [0.89, 2.66, 42.81], [-0.68, 0.34, 42.65], [0.22, 5.22, 41.33], [0.33, 1.6, 41.35], [-4.81, 5.28, 41.36], [-0.67, 0.39, 39.95], [0.97, 2.81, 39.95], [-1.42, 2.75, 38.56], [1.92, 3.92, 38.56], [-3.2, 7.69, 38.56], [0.97, 2.81, 37.16], [-0.67, 0.39, 37.17], [0.22, 5.17, 35.77], [0.28, 1.51, 35.77], [-4.84, 5.27, 35.77], [-0.67, 0.39, 34.37], [0.97, 2.81, 34.38], [-1.42, 2.75, 32.99], [1.92, 3.92, 32.99], [-3.2, 7.69, 32.99], [0.96, 2.79, 31.58], [-0.7, 0.34, 31.62], [0.22, 5.15, 30.2], [0.3, 1.59, 30.18], [-4.82, 5.3, 30.18], [-0.72, 0.41, 28.84], [0.89, 2.76, 28.79], [-1.41, 2.74, 27.29], [2.06, 4.1, 27.43], [-3.15, 7.76, 27.57], [-0.55, 0.35, 26.14]], "largest_force_eV_per_A": 0.06}, "notes_on_the_results": {"warnings": ["BaTiO₃'s bare levels, and so the dipole, are those of its partly filled plane, and may be far from a real surface's. So may the line-up, where the crystals hardly bond.", "The joined cell has rearranged, moving an atom of O in BaTiO₃ by 2.7 Å, and another search could end elsewhere.", "The crystals have begun to react or mix, and the values include that. These atoms have lost at least half of their shortest bonds to their own crystal, and are bonded to the other: 1 F of MnF₂ (from Mn to Ti).", "Alone, the slab of BaTiO₃ has rearranged, moving an atom of O by 2.9 Å, much as in the joined cell. Its bare levels are that slab's, and the work is measured against it."]}, "run_times": ["structure search with the learned potential PET-MAD and D3 (142 atoms): 424 s on 16 vCPUs (AMD EPYC).", "r²SCAN+rVV10 potentials and edges of a bulk crystal in our DFT code, 2 runs (5 to 6 atoms): 6 to 7 s each on 16 vCPUs (AMD EPYC, Intel Xeon).", "HSE06 band edges of a bulk crystal in our DFT code, 2 runs (5 to 6 atoms): 14 to 20 s each on 16 vCPUs (Intel Xeon).", "r²SCAN+rVV10 relaxation of a slab in our DFT code, 4 runs (70 to 142 atoms): 65 to 2,419 s each on 16 vCPUs (AMD EPYC).", "r²SCAN+rVV10 single point of a slab in our DFT code (142 atoms): 347 s on 60 vCPUs (Intel Xeon).", "r²SCAN+rVV10 single point of a slab in our DFT code, 2 runs (70 to 72 atoms): 75 to 96 s each on 16 vCPUs (AMD EPYC, Intel Xeon)."]}